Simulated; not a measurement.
{"property": "segregation of a dopant, solute or vacancy to a planar fault", "host": "Ge", "host_structure": "diamond-cubic", "fault": "extrinsic stacking fault on (1 1 1)", "guest": "Sb on a site of Ge, neutral, with its carrier, as in a heavily doped crystal", "series": ["Guests on sites of Ge at the extrinsic stacking fault on (1 1 1) in diamond-cubic Ge"], "definition": "A segregation energy is that of the cell with the guest at a site, less that with it at the reference, 11.1 Å from the fault's middle. A negative one means that the fault binds the guest. The record is for this charge alone, which needn't be the stable one. The dopant's carrier stays in the cell, at 2.6×10²⁰ per cm³, so a shallow one stands for a heavily doped crystal, and not for a lone neutral dopant.", "method": "r²SCAN in VASP 6.6.1, with plane waves and PAW, in a fixed periodic cell of 168 sites, in which the faults lie 23 Å apart and the guest 13.9 Å from its images. The learned potential PET-MAD, which knows no charge, relaxed 24 starts, with the guest or its neighbours pushed off each site. r²SCAN relaxed every atom, from each ideal site, shaken and without symmetry. It took the PAW files Ge and Sb_GW, and our own optimiser moved the atoms. Any Bader charges are critic2's, on VASP's grid, and any moments are within the PAW spheres. The plane waves had a cutoff of 350 eV, with Gaussian smearing of 0.05 eV, and energies are taken to zero width. It was relaxed on 3×3×1 k-points, and its energy is on 5×5×2. Each final structure was run with and without spin, on the coarser mesh, unless it had closed shells and a gap of over 0.4 eV, and the lower state kept. HSE06 and PBEsol repeated the main sites as single points on r²SCAN's structures, at 350 and 350 eV. The structures were scaled by 1.004 for PBEsol, which brings the pure host to that functional's own volume. HSE06 began from r²SCAN's spin, at the one k-point (¼, ¼, ¼) and with a coarser grid for the orbitals, and its energies add r²SCAN's change from those to its own mesh and grid. There is no spin–orbit coupling, and no vibration or temperature. Neighbours are listed out to 3.00 Å, or to 1.22 times the nearest one's distance if that is more. The clean fault's and the perfect crystal's values are from smaller cells, with their own meshes and cutoffs.", "known_errors": "No segregation energy has been checked against a measurement. Wider or longer cells moved ten guests' energies by 0.003 eV (3%) on average, and at most by 0.019. A search with about three times the starts, and harder shakes, changed one of 32 cases drawn at random by over 0.01 eV: an interstitial H, by 0.08. None of those guests had a lone pair. Any checks and tests that are quoted were made in another program, our DFT code, on like cells. On 33 cases in semiconductors, the two programs' segregation energies differed on average by 0.005 eV (2%) in r²SCAN and 0.004 (2%) in HSE06, and at most by 0.04 of 1.5 eV.", "doubts": ["Some of these results are doubtful; see the notes after them."], "segregation_energy_on_the_site_nearest_the_fault's_middle_eV": {"r2SCAN": -0.015, "HSE06": -0.018, "PBEsol": -0.011}, "agreement": "The methods agree on the sign. They span 0.007, or 48% of their mean size.", "lowest_site_near_the_fault": {"height_ang": -4.53, "segregation_energy_eV": {"r2SCAN": -0.053, "HSE06": -0.048, "PBEsol": -0.048}}, "sites": [{"height_ang": -1.23, "segregation_energy_eV": {"r2SCAN": -0.015, "HSE06": -0.018, "PBEsol": -0.011}, "r2SCAN": {"without_the_guest": {"stacking": "cubic", "neighbours_ang": "4 Ge at 2.459"}, "neighbours_ang": "1 Ge at 2.626, 3 Ge at 2.634", "move_off_the_site_ang": 0.01, "bader_charge_e": 0.0, "segregation_on_the_coarser_mesh_eV": -0.02}}, {"height_ang": -2.05, "segregation_energy_eV": {"r2SCAN": -0.045, "HSE06": -0.042, "PBEsol": -0.041}, "r2SCAN": {"without_the_guest": {"stacking": "hexagonal", "neighbours_ang": "3 Ge at 2.460, 1 Ge at 2.480"}, "neighbours_ang": "3 Ge at 2.637, 1 Ge at 2.659", "move_off_the_site_ang": 0.0, "bader_charge_e": 0.0, "segregation_on_the_coarser_mesh_eV": -0.052}}, {"height_ang": -4.53, "segregation_energy_eV": {"r2SCAN": -0.053, "HSE06": -0.048, "PBEsol": -0.048}, "r2SCAN": {"without_the_guest": {"stacking": "hexagonal", "neighbours_ang": "3 Ge at 2.460, 1 Ge at 2.480"}, "neighbours_ang": "3 Ge at 2.637, 1 Ge at 2.658", "move_off_the_site_ang": 0.01, "bader_charge_e": 0.0, "segregation_on_the_coarser_mesh_eV": -0.054}}, {"height_ang": -5.35, "segregation_energy_eV": {"r2SCAN": -0.031}, "r2SCAN": {"without_the_guest": {"stacking": "cubic", "neighbours_ang": "4 Ge at 2.460"}, "neighbours_ang": "4 Ge at 2.635", "move_off_the_site_ang": 0.0, "bader_charge_e": 0.0, "segregation_on_the_coarser_mesh_eV": -0.028}}, {"height_ang": -8.63, "segregation_energy_eV": {"r2SCAN": 0.0}, "r2SCAN": {"without_the_guest": {"stacking": "cubic", "neighbours_ang": "4 Ge at 2.460"}, "neighbours_ang": "4 Ge at 2.635", "move_off_the_site_ang": 0.0, "bader_charge_e": 0.0, "segregation_on_the_coarser_mesh_eV": -0.002}}, {"height_ang": -11.09, "role": "the reference", "stands_at_eV": 0.0, "r2SCAN": {"without_the_guest": {"stacking": "cubic", "neighbours_ang": "4 Ge at 2.460"}, "neighbours_ang": "4 Ge at 2.635", "move_off_the_site_ang": 0.0, "bader_charge_e": 0.0}}], "relaxation_volume_at_the_reference_from_the_cell's_pressure_r2SCAN_ang3": 18.0, "clean_fault_r2SCAN": {"energy_mJ_per_m2": 71.8, "expansion_along_the_normal_ang": 0.043, "volume_for_each_site_ang3": 22.95}, "perfect_crystal_r2SCAN": {"space_group": "Fd-3m (227)", "unstrained_cell_to_which_the_indices_refer": {"a_ang": 5.68, "b_ang": 5.68, "c_ang": 5.68, "alpha": 90.0, "beta": 90.0, "gamma": 90.0}, "bulk_modulus_at_fixed_shape_and_sites_GPa": 73, "unstrained_gap_on_its_own_denser_mesh_eV": 0.37}, "structures_r2SCAN": {"about": "The atoms are those nearest the guest, in Å from it, with z along the fault's normal.", "cell_ang": [[12.049, -6.957, 0.0], [0.0, 13.913, 0.0], [0.0, 0.0, 22.998]], "at_a_height_of_-1.23_ang": ["Sb 0.000 0.000 0.000", "Ge 0.001 0.000 2.626", "Ge -2.149 -1.241 -0.884", "Ge 0.000 2.481 -0.884", "Ge 2.150 -1.241 -0.884", "Ge -2.043 1.180 3.299", "Ge 0.000 -2.360 3.299", "Ge 2.044 1.180 3.300", "Ge 2.043 3.508 0.007", "Ge -4.059 0.014 0.007", "Ge -2.042 3.508 0.007", "Ge 4.060 0.014 0.007", "Ge -2.017 -3.524 0.007", "Ge 2.017 -3.524 0.006", "Ge -2.023 -1.169 -3.355", "Ge 0.001 2.337 -3.355", "Ge 2.025 -1.169 -3.354", "Ge 0.001 0.000 -4.125"], "at_the_reference": ["Sb 0.000 0.000 0.000", "Ge 2.150 1.241 -0.884", "Ge 0.001 -2.483 -0.883", "Ge -2.150 1.240 -0.884", "Ge 0.001 -0.001 2.636", "Ge 2.018 3.522 0.009", "Ge -2.041 -3.509 0.009", "Ge -2.019 3.522 0.009", "Ge 4.060 -0.013 0.009", "Ge 2.041 -3.510 0.009", "Ge -4.060 -0.013 0.009", "Ge -2.043 -1.180 3.309", "Ge 0.001 2.359 3.309", "Ge 2.044 -1.180 3.309", "Ge 2.019 1.166 -3.334", "Ge 0.000 -2.331 -3.333", "Ge -2.018 1.165 -3.334"]}, "notes_on_the_results": {"doubts": ["In HSE06 a structure had a closed gap at its one k-point."]}, "run_times": ["r²SCAN relaxation of the perfect crystal, in VASP (2 atoms): 169 s on 16 vCPUs (AMD EPYC).", "r²SCAN relaxation of a fault, with single points of it and of the perfect crystal, in VASP (14 atoms): 325 s on 32 vCPUs (AMD EPYC).", "a search of a guest's sites and forms on the learned potential PET-MAD (168 atoms): 73 s on 16 vCPUs (Intel Xeon).", "r²SCAN runs of the wide cell without a guest, in VASP, 2 runs (168 atoms): 901 to 3,844 s each on 32 vCPUs (AMD EPYC).", "r²SCAN relaxation and single point of a guest at one site, in VASP, 6 runs (168 atoms): 5,821 to 9,030 s each on 32 vCPUs (AMD EPYC, Intel Xeon).", "HSE06 single points on r²SCAN's structures, in VASP, 4 runs (168 atoms): 1,633 to 2,850 s each on 32 vCPUs (AMD EPYC).", "PBEsol search for the perfect crystal's volume, in VASP (2 atoms): 15 s on 16 vCPUs (AMD EPYC).", "PBEsol single points on r²SCAN's structures, in VASP, 4 runs (168 atoms): 2,771 to 3,541 s each on 32 vCPUs (AMD EPYC, Intel Xeon)."]}